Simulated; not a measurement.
{"material": "C2/m Pt₃Si(110) on Cmcm MgTi₂O₅(110)", "family": "metals on semiconductors and insulators", "design": {"substrate": "MgTi2O5", "film": "Pt3Si", "fit": 1}, "method": "One abrupt interface between two stoichiometric slabs in vacuum, at 0 K, with the film strained to the substrate. Indices are on the axes of each space group's standard setting. Each crystal was relaxed beforehand in r²SCAN+rVV10 in VASP. The learned potential PET-MAD ranked its faces and endings, and with D3 chose the arrangement, and but for magnetic metals and some other magnets set the film's thinning and inner displacements and each slab's far face, which DFT holds as they are. r²SCAN+rVV10 in our DFT code (PAW, 480 eV, dipole correction) relaxed up to 6 Å on each side of the interface, and the same atoms of each slab alone, for up to three pairs of endings. The values are those of the pair with the highest work of separation less the cost of its two cuts, which is the potential's less what the bare slabs gain in DFT. Band edges are those of the unstrained bulk crystals in HSE06, plus any spin–orbit shift from r²SCAN in VASP, lined up by the atoms' potentials in each slab's middle, and followed to the interface along any field there.", "check_against_measurements": {"summary": "The barriers were compared with published measurements on 249 pairs, whatever face was measured and with a pair's two barriers related by its measured gap, and were 0.45 eV off for electrons and 0.53 for holes (root mean square), with the largest misses on wide gaps. Their differences between two substrates under one metal beat predicting none, though for electrons only narrowly without the gaps of over 5 eV, but those between two metals on one substrate didn't: they were 0.44 eV off against 0.38, though 70% of those measured at 0.2 eV or more had the right sign. The works were compared with those of 62 pairs, mostly from liquid drops on ceramics or glass and then raised by 28% (the median by which the solid metals' calculated surface energies exceed their liquids' measured surface tensions), and were 0.76 J/m² too high on average, most of all on nitrides, SiC and diamond, and their differences were worse than predicting none (1.04 against 0.54 J/m²). The dipole is unchecked. Where two metals' barriers were calculated to differ by 0.65 eV or more, the measured difference was typically a third of that, so a ranking of metals is the calculation's, and may not hold in real contacts. The 25 electron barriers that were calculated at 0.6 eV or less, with 1.5 eV or more for holes, were 0.5 eV too low on average. About a fifth of the library was added after this comparison: most of its magnets, ordered alloys and semimetals, every crystal of over 24 atoms, and those with Pr, Nd or a noble gas. Eleven electron barriers with those metals, seven of them Cr's, were then 0.77 eV off, or 0.43 without Cr on BN, which was 2.2 eV too low. Three more were stopped unfinished.", "properties": {"electron barrier": {"bar": "missed, with an error in a change of substrate of 0.63 eV, against a bar of 0.40 and 1.31 for predicting no change", "least_change_taken_as_resolved": "0.65 eV"}, "hole barrier": {"bar": "missed, with an error in a change of substrate of 0.80 eV, against a bar of 0.40 and 1.71 for predicting no change", "least_change_taken_as_resolved": "0.8 eV"}}, "failed": {"a barrier's change between two metals on one substrate": "an error of 0.44 eV, against a bar of 0.40 and 0.38 for predicting no change", "work of separation": "an error in a change of 1.04 J/m², against a bar of 0.45 and 0.54 for predicting no change"}}, "known_limit": "Against measurements of liquid metals on crystals with a gap, this method's works of separation did worse than predicting no change. They are those of ideal, clean faces, and can be many times the measured ones, above all on diamond, SiC and nitrides. Our DFT code often warns that a k-mesh, which is shifted off Γ, lacks the crystal's symmetry. For 107 bulk crystals with that warning, the HSE06 gaps were within 0.1 eV of VASP's. Its effect on the slabs is untested.", "warnings": ["Nothing tests how far the two crystals would react in time, or whether this interface could be grown. Other faces, endings or oxygen contents can give very different values."], "substrate": {"formula": "MgTi2O5", "space_group": "Cmcm", "lattice_lengths_A": [3.732, 9.705, 9.969], "face": "(110)", "cells_in_the_ending": 1, "outer_planes_before_relaxing": "O₂, MgTi₂O at 0.5 Å, O₂ at 0.9 Å, O₂ at 1.3 Å", "on_the_relaxed_bare_face": "each element's outermost atom lies at a depth of 0.0 Å for O, 0.4 Å for Mg and 0.7 Å for Ti", "hse06_gap_eV": 4.45, "r2scan_rvv10_gap_without_spin_orbit_coupling_eV": 3.23, "spin_orbit_coupling_included": false, "bare_ionisation_energy_eV": 7.72, "bare_electron_affinity_eV": 3.27}, "film": {"formula": "Pt3Si", "space_group": "C2/m", "lattice_lengths_A": [7.682, 7.844, 5.382], "face": "(110)", "cells_in_the_ending": 1, "outer_planes_before_relaxing": "Pt, Pt₂Si at 0.4 Å, Pt₂Si at 2.4 Å, Pt at 2.9 Å", "on_the_relaxed_bare_face": "each element's outermost atom lies at a depth of 0.0 Å for Pt and 0.2 Å for Si", "note": "The lattice lengths are the unstrained crystal's, and the bare levels the strained film's.", "bare_work_function_eV": 5.47}, "fit": "2 cells of Pt₃Si(110) on 1 of MgTi₂O₅(110), with [001] along [1-10], in 51.8 Å² and 144 atoms; the film is strained by +3.4% and −3.5% in the plane and +0.2% along its normal", "values": {"electron_barrier_eV": 1.08, "hole_barrier_eV": 3.37, "work_of_separation_J_per_m2": 1.33, "shortest_distance_across_A": 1.71, "interface_dipole_eV": 1.12}, "standard_errors": {}, "definitions": {"electron_barrier_eV": "The substrate's conduction edge less the Fermi level.", "hole_barrier_eV": "The Fermi level less the substrate's valence edge.", "work_of_separation_J_per_m2": "The energy to part the interface into two relaxed slabs, with the film still strained.", "shortest_distance_across_A": "The shortest distance between an atom of the substrate and one of the film.", "interface_dipole_eV": "How far joining raises the film's levels against the substrate's, from where a common vacuum level puts them."}, "search": ["the learned potential PET-MAD, with D3's dispersion, relaxed 32 placings of 2 pairs of endings, and has a work of separation of 1.30 J/m² for this one", "MgTi₂O₅ ends, before relaxing and in one cell of its face, in O₂, MgTi₂O at 0.5 Å, O₂ at 0.9 Å, O₂ at 1.3 Å", "Pt₃Si ends, before relaxing and in one cell of its face, in Pt, Pt₂Si at 0.4 Å, Pt₂Si at 2.4 Å, Pt at 2.9 Å"], "other_endings": ["in the same DFT with Pt₃Si ending in Pt₂Si, Pt at 0.5 Å, Pt at 2.1 Å, Pt₂Si at 2.6 Å, which ranks 0.14 J/m² behind: electron barrier 1.13 eV, hole barrier 3.32 eV, dipole +1.09 eV and work of separation 1.23 J/m², with a bare work function of 5.49 eV for Pt₃Si and Si–O nearest across (its joined cell's furthest atom, of Pt, moved 0.80 Å)"], "bonding": "shortest distance across 1.71 Å (Si–O, the film's atom first); contacts within 1.17 times their covalent radii and 0.7 Å of both atoms' shortest: Si–O 1.9 per nm² at 1.71 Å, Pt–O 3.9 per nm² at 2.10–2.22 Å, Pt–Ti 3.9 per nm² at 2.61–2.82 Å, Pt–Mg 1.9 per nm² at 2.83 Å", "structure": {"cell_A": [[5.199, 0.0, 0.0], [0.0, 9.969, 0.0], [0.0, 0.0, 48.0]], "symbols": "O O O Mg Ti Ti O O O O Ti Ti Mg O O O O O O Mg Ti Ti O O O O Ti Ti Mg O O O O O O Mg Ti Ti O O O O Ti Ti Mg O O O O O O Mg Ti Ti O O O O Ti Ti Mg O O O O O O Mg Ti Ti O O O O Ti Ti Mg O O O O O O Mg Ti Ti O O O O Ti Ti Mg O O O Pt Pt Pt Si Si Pt Pt Pt Pt Pt Pt Si Si Pt Pt Pt Pt Pt Pt Si Si Pt Pt Pt Pt Pt Pt Si Si Pt Pt Pt Pt Pt Pt Si Si Pt Pt Pt Pt Pt Pt Si Si Pt Pt Pt", "substrate_atoms": 96, "positions_from_the_learned_potential_A": [[4.05, 9.41, 7.43], [4.04, 5.54, 7.43], [4.89, 2.49, 7.65], [4.97, 7.48, 7.83], [0.21, 4.3, 8.11], [0.21, 0.69, 8.11], [1.19, 8.85, 8.09], [1.19, 6.1, 8.08], [1.95, 1.11, 8.63], [1.95, 3.88, 8.63], [2.77, 5.63, 8.81], [2.77, 9.32, 8.81], [3.24, 2.49, 9.16], [3.5, 7.48, 9.21], [4.42, 0.7, 9.61], [4.42, 4.29, 9.62], [2.53, 9.38, 10.84], [2.53, 5.58, 10.84], [3.37, 2.49, 11.21], [3.56, 7.48, 11.23], [4.14, 4.32, 11.54], [4.14, 0.66, 11.54], [4.94, 8.84, 11.78], [4.94, 6.11, 11.78], [0.56, 1.13, 12.17], [0.56, 3.86, 12.18], [1.36, 5.65, 12.41], [1.36, 9.3, 12.41], [1.94, 2.49, 12.63], [2.13, 7.48, 12.71], [3.0, 0.62, 13.04], [3.0, 4.36, 13.04], [1.18, 9.35, 14.34], [1.18, 5.61, 14.34], [2.04, 2.49, 14.67], [2.24, 7.48, 14.75], [2.81, 4.32, 14.97], [2.81, 0.67, 14.97], [3.59, 8.84, 15.27], [3.59, 6.12, 15.27], [4.44, 1.13, 15.59], [4.44, 3.85, 15.59], [0.03, 5.65, 15.89], [0.03, 9.3, 15.89], [0.6, 2.49, 16.11], [0.79, 7.48, 16.19], [1.66, 0.62, 16.52], [1.66, 4.36, 16.52], [5.04, 9.35, 17.82], [5.04, 5.61, 17.82], [0.7, 2.49, 18.15], [0.9, 7.48, 18.23], [1.47, 4.32, 18.45], [1.47, 0.67, 18.45], [2.25, 8.84, 18.75], [2.25, 6.12, 18.75], [3.1, 1.13, 19.08], [3.1, 3.85, 19.08], [3.89, 5.65, 19.38], [3.89, 9.3, 19.38], [4.46, 2.49, 19.6], [4.65, 7.48, 19.67], [0.32, 0.62, 20.01], [0.32, 4.36, 20.01], [3.7, 9.35, 21.3], [3.7, 5.61, 21.3], [4.56, 2.49, 21.64], [4.76, 7.48, 21.71], [0.13, 4.31, 21.92], [0.13, 0.66, 21.93], [0.93, 8.83, 22.24], [0.92, 6.11, 22.21], [1.75, 1.12, 22.59], [1.75, 3.86, 22.58], [2.55, 5.66, 22.83], [2.56, 9.29, 22.86], [3.11, 2.49, 23.07], [3.34, 7.48, 23.15], [4.16, 0.6, 23.47], [4.16, 4.38, 23.47], [2.39, 9.29, 24.82], [2.35, 5.67, 24.78], [3.26, 2.49, 25.1], [3.48, 7.48, 25.21], [4.02, 4.31, 25.39], [4.0, 0.65, 25.42], [4.84, 8.85, 25.72], [4.83, 6.09, 25.68], [0.47, 1.15, 26.03], [0.47, 3.82, 26.02], [1.24, 5.55, 26.29], [1.24, 9.42, 26.35], [1.86, 2.49, 26.61], [2.03, 7.43, 26.77], [2.89, 0.63, 26.95], [2.86, 4.39, 26.88], [0.6, 7.29, 40.57], [3.24, 6.56, 40.42], [5.1, 4.37, 40.29], [2.23, 4.41, 40.4], [4.31, 5.87, 38.42], [1.43, 5.81, 38.34], [3.32, 3.68, 38.22], [3.31, 7.99, 37.89], [3.32, 5.61, 36.2], [0.71, 4.96, 35.85], [5.17, 7.74, 35.75], [2.3, 7.74, 35.75], [1.79, 4.22, 33.8], [4.11, 4.22, 33.81], [3.38, 7.0, 33.71], [0.79, 6.34, 33.39], [0.74, 4.03, 31.66], [0.74, 8.26, 31.41], [2.63, 6.11, 31.18], [4.93, 6.13, 31.16], [1.92, 7.45, 28.48], [4.15, 7.54, 29.28], [0.83, 5.43, 29.08], [3.4, 4.55, 28.9], [3.2, 2.3, 40.57], [0.64, 1.57, 40.42], [2.5, 9.36, 40.29], [4.83, 9.39, 40.4], [1.71, 0.88, 38.42], [4.03, 0.83, 38.34], [0.72, 8.66, 38.22], [0.72, 3.0, 37.89], [0.72, 0.62, 36.2], [3.31, 9.95, 35.85], [2.58, 2.75, 35.75], [4.9, 2.76, 35.75], [4.39, 9.2, 33.8], [1.52, 9.2, 33.81], [0.78, 2.02, 33.71], [3.37, 1.36, 33.36], [3.34, 8.91, 31.62], [3.37, 3.32, 31.35], [0.02, 1.05, 31.21], [2.37, 1.07, 31.18], [4.46, 2.52, 29.31], [1.55, 2.58, 29.4], [3.4, 0.39, 29.07], [0.86, 9.46, 28.95]], "relaxed_positions_A": [[4.05, 9.41, 7.43], [4.04, 5.54, 7.43], [4.89, 2.49, 7.65], [4.97, 7.48, 7.83], [0.21, 4.3, 8.11], [0.21, 0.69, 8.11], [1.19, 8.85, 8.09], [1.19, 6.1, 8.08], [1.95, 1.11, 8.63], [1.95, 3.88, 8.63], [2.77, 5.63, 8.81], [2.77, 9.32, 8.81], [3.24, 2.49, 9.16], [3.5, 7.48, 9.21], [4.42, 0.7, 9.61], [4.42, 4.29, 9.62], [2.53, 9.38, 10.84], [2.53, 5.58, 10.84], [3.37, 2.49, 11.21], [3.56, 7.48, 11.23], [4.14, 4.32, 11.54], [4.14, 0.66, 11.54], [4.94, 8.84, 11.78], [4.94, 6.11, 11.78], [0.56, 1.13, 12.17], [0.56, 3.86, 12.18], [1.36, 5.65, 12.41], [1.36, 9.3, 12.41], [1.94, 2.49, 12.63], [2.13, 7.48, 12.71], [3.0, 0.62, 13.04], [3.0, 4.36, 13.04], [1.18, 9.35, 14.34], [1.18, 5.61, 14.34], [2.04, 2.49, 14.67], [2.24, 7.48, 14.75], [2.81, 4.32, 14.97], [2.81, 0.67, 14.97], [3.59, 8.84, 15.27], [3.59, 6.12, 15.27], [4.44, 1.13, 15.59], [4.44, 3.85, 15.59], [0.03, 5.65, 15.89], [0.03, 9.3, 15.89], [0.6, 2.49, 16.11], [0.79, 7.48, 16.19], [1.66, 0.62, 16.52], [1.66, 4.36, 16.52], [5.04, 9.35, 17.82], [5.04, 5.61, 17.82], [0.7, 2.49, 18.15], [0.9, 7.48, 18.23], [1.47, 4.32, 18.45], [1.47, 0.67, 18.45], [2.25, 8.84, 18.75], [2.25, 6.12, 18.75], [3.1, 1.13, 19.08], [3.1, 3.85, 19.08], [3.89, 5.65, 19.38], [3.89, 9.3, 19.38], [4.46, 2.49, 19.6], [4.65, 7.48, 19.67], [0.32, 0.62, 20.01], [0.32, 4.36, 20.01], [3.7, 9.35, 21.3], [3.7, 5.61, 21.3], [4.56, 2.49, 21.64], [4.76, 7.48, 21.71], [0.13, 4.31, 21.93], [0.13, 0.66, 21.94], [0.92, 8.84, 22.24], [0.92, 6.12, 22.21], [1.75, 1.12, 22.59], [1.75, 3.86, 22.58], [2.55, 5.66, 22.84], [2.55, 9.29, 22.87], [3.11, 2.49, 23.08], [3.33, 7.48, 23.15], [4.17, 0.61, 23.48], [4.17, 4.38, 23.47], [2.39, 9.29, 24.82], [2.36, 5.66, 24.78], [3.26, 2.5, 25.12], [3.47, 7.48, 25.22], [4.01, 4.32, 25.39], [4.0, 0.65, 25.43], [4.83, 8.85, 25.73], [4.83, 6.1, 25.68], [0.47, 1.16, 26.04], [0.47, 3.83, 26.03], [1.23, 5.54, 26.3], [1.23, 9.43, 26.37], [1.86, 2.49, 26.64], [2.02, 7.43, 26.77], [2.89, 0.63, 26.94], [2.87, 4.41, 26.89], [0.57, 7.31, 40.6], [3.2, 6.58, 40.45], [5.06, 4.39, 40.32], [2.2, 4.43, 40.42], [4.28, 5.89, 38.45], [1.4, 5.83, 38.37], [3.29, 3.7, 38.24], [3.28, 8.01, 37.92], [3.28, 5.63, 36.22], [0.68, 4.98, 35.87], [5.14, 7.76, 35.77], [2.26, 7.76, 35.77], [1.76, 4.24, 33.83], [4.08, 4.24, 33.83], [3.35, 7.02, 33.73], [0.74, 6.35, 33.41], [0.73, 4.04, 31.67], [0.73, 8.27, 31.43], [2.62, 6.11, 31.2], [4.92, 6.15, 31.16], [1.93, 7.44, 28.47], [4.14, 7.53, 29.27], [0.83, 5.42, 29.09], [3.38, 4.56, 28.93], [3.17, 2.33, 40.6], [0.6, 1.6, 40.45], [2.46, 9.38, 40.32], [4.8, 9.41, 40.42], [1.68, 0.9, 38.45], [4.0, 0.85, 38.37], [0.69, 8.68, 38.24], [0.68, 3.03, 37.92], [0.68, 0.64, 36.22], [3.28, 9.97, 35.87], [2.54, 2.78, 35.77], [4.86, 2.78, 35.77], [4.36, 9.22, 33.83], [1.48, 9.22, 33.83], [0.75, 2.04, 33.73], [3.33, 1.38, 33.37], [3.33, 8.9, 31.62], [3.36, 3.35, 31.37], [0.02, 1.03, 31.23], [2.36, 1.06, 31.19], [4.41, 2.51, 29.35], [1.52, 2.58, 29.45], [3.4, 0.36, 29.09], [0.86, 9.46, 28.95]], "largest_force_eV_per_A": 0.012}, "run_times": ["structure search with the learned potential PET-MAD and D3 (144 atoms): 342 s on 16 vCPUs (AMD EPYC).", "r²SCAN+rVV10 potentials and edges of a bulk crystal in our DFT code (16 atoms): 15 s on 16 vCPUs (Intel Xeon).", "HSE06 band edges of a bulk crystal in our DFT code (16 atoms): 21 s on 16 vCPUs (Intel Xeon).", "r²SCAN+rVV10 relaxation of a slab in our DFT code, 5 runs (48 to 144 atoms): 57 to 1,054 s each on 16 vCPUs (AMD EPYC).", "r²SCAN+rVV10 single point of a slab in our DFT code, 5 runs (48 to 144 atoms): 61 to 469 s each on 16 vCPUs (AMD EPYC, Intel Xeon)."]}